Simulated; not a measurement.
{"formula": "La2IrAu3Ge4", "space_group": "P4mm", "property": "orbital make-up of the electronic states", "method": {"name": "r²SCAN, with Löwdin's projections of the states", "program": "our DFT code", "known_error": "In our tests on 61 crystals, our DFT code and VASP agreed within 0.05 eV on a centre and 1 point on a share nine times in ten, but another choice of orbitals often changes a share by 10 to 60% of itself, and typically moves a centre by 0.1 eV, or by 0.3 for an early metal's d and 0.7 for a metal's p."}, "notes": ["Our DFT code projects the states on free atoms' orbitals, made orthogonal by Löwdin's method, and our own script averages over energy, so counts and shares are approximate.", "A shell's centre is the mean energy of the middle 80% of its filled states, over all its element's atoms, and its marks are the means around their 10% and 90% points. Its count includes its share of the bonds, so a formally empty shell has one too.", "Energies are from the Fermi level, and states are counted down to −12 eV, or −17 for La 5d, Ge 4s and Ge 4p. A shell may have gaps between its marks, so its centre is a mean and needn't be a level. Weight in a distant band can pull a mark far out, and the centre too.", "Densities of states are of both spins, and are converged to about 5%, except beside narrow peaks and in dips. Those at the Fermi level are averaged over about 0.1 eV, so beside a steep edge they take in its tail.", "The rest of the states lies in shells that aren't named, such as most elements' outer s, or in no orbital, as between the atoms. Most metals' empty p shells aren't projected on, so their neighbours' counts and shares take in part of that weight.", "The d shell of La is wide enough to take in part of the neighbours' states, so its weight in the filled states and at the Fermi level can be too high.", "The f shell of La is empty in the free atom, so its count is mixed in from other states, and its weight in the filled states and at the Fermi level depends much on the projection.", "These states are calculated without spin–orbit coupling, which would split Au 5d and Ir 5d."], "structure": {"cell": {"a": 4.461, "c": 10.261}, "sites": [["La", "1a", 0, 0, 0], ["La", "1b", 0.5, 0.5, 0.4898], ["Ir", "1a", 0, 0, 0.3552], ["Au", "1b", 0.5, 0.5, 0.117], ["Au", "2c", 0.5, 0, 0.7392], ["Ge", "1a", 0, 0, 0.5909], ["Ge", "1b", 0.5, 0.5, 0.8729], ["Ge", "2c", 0.5, 0, 0.2501]], "relaxed_in": "r²SCAN", "starting_structure": "a guess, made by putting other elements into another crystal's structure, and relaxing or resizing it with learned potentials"}, "values": {"filled_shells": {"La 5d": {"electrons_per_atom": 2.2, "centre_eV": -2.64, "lower_mark_eV": -8.1, "upper_mark_eV": -0.4}, "La 4f": {"electrons_per_atom": 0.2, "centre_eV": -1.91, "lower_mark_eV": -5.8, "upper_mark_eV": -0.2}, "Ir 5d": {"electrons_per_atom": 8.1, "centre_eV": -3.03, "lower_mark_eV": -5.3, "upper_mark_eV": -1.1}, "Au 5d": {"electrons_per_atom": 9.5, "centre_eV": -5.16, "lower_mark_eV": -6.4, "upper_mark_eV": -3.4}, "Ge 4s": {"electrons_per_atom": 1.5, "centre_eV": -8.89, "lower_mark_eV": -10.7, "upper_mark_eV": -2.8}, "Ge 4p": {"electrons_per_atom": 2.9, "centre_eV": -3.45, "lower_mark_eV": -6.6, "upper_mark_eV": -0.6}}, "states_at_the_fermi_level_per_eV_per_atom": 0.33, "mean_states_per_eV_per_atom_in_ranges_from_the_fermi_level": {"−1.5 to 0 eV": 0.55, "−0.3 to 0 eV": 0.39, "0 to 0.3 eV": 0.35, "0 to 1.5 eV": 0.31}, "shares_at_the_fermi_level_percent": {"Ge 4p": 36, "La 5d": 25, "Ir 5d": 9, "Au 5d": 9, "La 4f": 6, "Ge 4s": 5, "the rest": 9}, "states_at_the_fermi_level_per_eV_per_atom_of_its_element": {"La 5d": 0.41, "La 4f": 0.096, "Ir 5d": 0.31, "Au 5d": 0.094, "Ge 4s": 0.045, "Ge 4p": 0.3}}, "ground_state": {"method": "r²SCAN", "program": "our DFT code", "energy_above_hull_meV_per_atom": 0, "magnetic_order": "none"}, "notes_on_the_results": {"notes": ["Within 1.5 eV of the Fermi level the density of states, per eV and atom and averaged over about 0.1 eV, is highest (0.70) at −1.10 eV. It stays above half of that from −2.23 to −0.03 eV, which reaches beyond those 1.5 eV. Within 1.5 eV of the Fermi level it is lowest (0.20) at +0.95 eV."]}, "run_times": {"this_property": ["Our DFT code, r²SCAN single point with density of states (10 atoms, 256 k-points, 1,575-point k-mesh for the density of states): 34 s on 16 vCPUs (AMD EPYC)."]}}